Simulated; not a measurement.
{"formula": "FrKSnO3", "space_group": "C2/c", "property": "band gap", "method": {"name": "HSE06, without phonons or spin–orbit coupling, but for the values that name the coupling", "program": "dft", "known_error": "In our tests on 31 oxides and halides of Zn, Cd, Ga, In, Ge, Sn or Sb, HSE06's gap was nearly always narrower than the measured one, by 0.55 eV on average."}, "notes": ["The change that spin–orbit coupling makes to the gap is from HSE06 made self-consistent with it.", "Coordinates of k are in the reciprocal axes of the conventional cell.", "The remaining notes are on the crystal's structure and ground state.", "Nearly all the compounds of Fr from which the hull is built are copies of like elements' compounds, so a missing competing phase is likelier than usual."], "values": {"band_gap_eV": 3.46, "gap_type": "indirect", "valence_top_at": "zone-boundary point k = (0, 1, 0)", "conduction_bottom_at": "Γ", "least_direct_gap_eV": 3.5, "least_direct_gap_at": "Γ", "band_gap_with_spin_orbit_eV": 3.36, "gap_type_with_spin_orbit": "direct, or nearly so", "least_direct_gap_with_spin_orbit_eV": 3.36}, "structure": {"cell": {"a": 6.497, "b": 12.583, "c": 5.913, "beta": 96.19}, "sites": [["Fr", "4e", 0, 0.2394, 0.25], ["K", "4e", 0, 0.9144, 0.25], ["Sn", "4e", 0, 0.5494, 0.25], ["O", "4e", 0, 0.7037, 0.25], ["O", "8f", 0.2004, 0.479, 0.4955]], "relaxed_in": "r²SCAN", "starting_structure": "a guess, made by putting other elements into another crystal's structure, with its cell estimated from like compounds, by learned potentials and a fit to DFT's volumes"}, "ground_state": {"method": "r²SCAN", "program": "dft", "energy_above_hull_meV_per_atom": 0, "band_gap_eV": 2.51, "band_gap_with_spin_orbit_eV": 2.44, "magnetic_order": "none"}, "run_times": {"this_property": ["HSE06 single point with band energies, 2 runs (12 atoms): 25 s (3×3×3 k-mesh, bands at 2 k-points) and 35 s (45 k-points, bands at 5 k-points) on 16 vCPUs (Intel Xeon).", "HSE06+SOC single point with band energies (12 atoms, 3×3×3 k-mesh, bands at 2 k-points): 11 min on 32 vCPUs (Intel Xeon).", "Together these used 6.2 vCPU-hours."]}}